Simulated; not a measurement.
{"formula": "Cm2Tc2O7", "space_group": "Fd-3m", "property": "altermagnetism and spin splitting", "method": {"name": "r²SCAN", "program": "dft", "known_error": "Its classing of a given order agreed with a second analysis for all 137 antiferromagnets in our tests, so it is as sure as the calculated order and structure."}, "notes": ["These values belong to the calculated collinear order, which may well not be the real one, and another order would have others.", "The values leave out spin–orbit coupling.", "The remaining notes are on the crystal's structure and ground state.", "Nearly all the compounds of Cm from which the hull is built are copies of like elements' compounds, so a missing competing phase is likelier than usual.", "r²SCAN can choose the wrong magnetic order, or give one to a crystal that really has none."], "caution": "The crystal's structure or ground state is in some doubt; see the notes after the results.", "structure": {"origin_choice": 2, "cell": {"a": 10.408}, "sites": [["Cm", "16c", 0, 0, 0], ["Tc", "16d", 0.5, 0.5, 0.5], ["O", "8a", 0.125, 0.125, 0.125], ["O", "48f", 0.4191, 0.125, 0.125]], "relaxed_in": "r²SCAN", "starting_structure": "a guess, made by putting other elements into another crystal's structure, with its cell estimated from like compounds, by learned potentials and a fit to DFT's volumes"}, "values": {"is_altermagnet": false, "largest_spin_moment_within_a_sphere_μB": 6.29, "best_other_order_less_best_altermagnet_meV_per_magnetic_atom": -4.1}, "ground_state": {"method": "r²SCAN", "program": "dft", "energy_above_hull_meV_per_atom": 0, "magnetic_order": "antiferromagnetic"}, "notes_on_the_results": {"notes": ["In the calculated order, spins are opposed in 2/3 of the Cm–Cm pairs at 3.68 Å and in 1/3 of the Cm–Tc pairs at 3.68 Å. The real crystal's pattern can be another.", "It isn't an altermagnet, since a translation takes one spin's atoms to the other's, which makes the two spins' bands the same at every k-point. Of the orders that were searched, the best altermagnet lies 4.1 meV per Cm or Tc atom higher. That compares the best order of each sort on the structure and k-points of the search's rougher runs, and so leaves out what each gains by relaxing. The two oppose about the same shares of the near pairs of spins, so a list of orders by those shares may show them as one.", "The remaining notes are on the crystal's structure and ground state.", "In its magnetic order, a distortion shifts atoms by up to 0.03 Å, which is averaged out in the structure that is given.", "Without a U, the gap in r²SCAN of a compound with moments on an open d shell can be several times too narrow."]}}